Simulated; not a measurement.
{"formula": "La5SbS4", "space_group": "I4/mmm", "property": "Bader charges", "method": {"name": "r²SCAN+rVV10, with Bader's analysis of the density", "program": "our DFT code", "known_error": "In our tests on over 100 crystals, our DFT code's and VASP's mean charges of an element differed by 0.01 e in the median, and by about 0.3 e at most, in perchlorates, where our DFT code's match a calculation with all the electrons."}, "notes": ["Sites are numbered by element in the order of the structure's list, and are given only where an element's atoms differ by 0.05 e or more.", "A Bader charge is not an oxidation state: in a salt it's usually smaller, and in an alloy it also counts how the atoms share the space.", "Our own script averages the atoms' charges, and gives any maximum of the density on a bond between two like atoms of a non-metal or metalloid to those atoms.", "Electrons between the atoms, as in an electride, count as an atom's unless the density has a maximum there.", "The values leave out spin–orbit coupling."], "structure": {"cell": {"a": 4.265, "c": 30.014}, "sites": [["La", "2a", 0, 0, 0], ["La", "4e", 0, 0, 0.2012], ["La", "4e", 0, 0, 0.3946], ["Sb", "2b", 0, 0, 0.5], ["S", "4e", 0, 0, 0.1024], ["S", "4e", 0, 0, 0.2981]], "relaxed_in": "r²SCAN+rVV10", "starting_structure": "a guess, made by putting other elements into a known structure and scaling its cell"}, "values": {"mean_charges_e": {"La": 1.57, "Sb": -1.61, "S": -1.57}, "charges_of_unlike_sites_e": {"La1": 1.48, "La2": 1.59, "La3": 1.61, "S1": -1.53, "S2": -1.6}, "mean_basin_volumes_Å3": {"La": 23.2, "Sb": 38.0, "S": 29.7}}, "ground_state": {"method": "r²SCAN+rVV10", "program": "our DFT code", "energy_above_hull_meV_per_atom": 68, "magnetic_order": "none"}, "run_times": {"this_property": ["Our DFT code, r²SCAN+rVV10 single point with Bader charges (10 atoms, 324 k-points): 36 s on 4 vCPUs (AMD EPYC)."]}}